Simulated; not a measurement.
{"series": "Responses to fields and strains: BeO with n Zn on cation sites, in a cell of 48 formula units, stress-free", "what_changes": "the number n", "about": "These values are gathered from the members' own records, and the series may have further members that aren't given here. A pair of members is compared in the methods that have both. The methods disagree on it if two put it in opposite orders, each by more than any stated margin, and it's otherwise too close to tell if one is within that margin. Signs are counted likewise. A percentage is null where the mean size is within the margin. Agreement between methods doesn't show that they're right.", "quantities": [{"quantity": "the wurtzite phase's static permittivity along c", "methods_and_checks": ["DFT, for one domain at 0 K, from structures that the learned potential PET-MAD proposed. Each functional has its own relaxations. This quantity wasn't checked against measurements in BeO or ZnS."], "members": [{"member": "n = 0 (Be48O48)", "r²SCAN+rVV10": 7.43, "r²SCAN": 7.5, "PBEsol": 7.66, "LDA": 7.31, "HSE06": 7.45}, {"member": "n = 2 (Be46Zn2O48)", "r²SCAN+rVV10": 7.62, "r²SCAN": 7.7, "PBEsol": 7.87, "LDA": 7.5, "HSE06": 7.66}, {"member": "n = 4 (Be44Zn4O48)", "r²SCAN+rVV10": 7.86, "r²SCAN": 7.95, "PBEsol": 8.11, "LDA": 7.72, "HSE06": 7.91}, {"member": "n = 8 (Be40Zn8O48)", "r²SCAN+rVV10": 8.28, "r²SCAN": 8.39, "PBEsol": 8.55, "LDA": 8.11, "HSE06": 8.36}, {"member": "n = 12 (Be36Zn12O48)", "r²SCAN+rVV10": 8.58, "r²SCAN": 8.71, "PBEsol": 8.9, "LDA": 8.41, "HSE06": 8.68}, {"member": "n = 16 (Be32Zn16O48)", "r²SCAN+rVV10": 8.86, "r²SCAN": 9.02, "PBEsol": 9.21, "LDA": 8.68, "HSE06": 9.05}, {"member": "n = 20 (Be28Zn20O48)", "r²SCAN+rVV10": 8.99, "r²SCAN": 9.17, "PBEsol": 9.39, "LDA": 8.84, "HSE06": 9.77}, {"member": "n = 24 (Be24Zn24O48)", "r²SCAN+rVV10": 9.27, "r²SCAN": 9.41, "PBEsol": 9.74, "LDA": 9.17, "HSE06": 9.35}], "agreement": {"margin": 0.05, "all methods": {"on_each_member's_sign": {"agree": 8, "disagree": 0}, "on_each_pair's_order": {"agree": 27, "disagree": 1}}, "r²SCAN against r²SCAN+rVV10": {"on_each_member's_sign": {"agree": 8, "disagree": 0}, "on_each_pair's_order": {"agree": 28, "disagree": 0}, "mean_difference": 0.12, "mean_absolute_difference_as_percent_of_the_mean_size": 1.4, "mean_absolute_difference_in_changes_between_members_as_percent_of_their_mean_size": 5.8}, "PBEsol against r²SCAN+rVV10": {"on_each_member's_sign": {"agree": 8, "disagree": 0}, "on_each_pair's_order": {"agree": 28, "disagree": 0}, "mean_difference": 0.318, "mean_absolute_difference_as_percent_of_the_mean_size": 3.8, "mean_absolute_difference_in_changes_between_members_as_percent_of_their_mean_size": 12.1}, "LDA against r²SCAN+rVV10": {"on_each_member's_sign": {"agree": 8, "disagree": 0}, "on_each_pair's_order": {"agree": 28, "disagree": 0}, "mean_difference": -0.144, "mean_absolute_difference_as_percent_of_the_mean_size": 1.7, "mean_absolute_difference_in_changes_between_members_as_percent_of_their_mean_size": 4.2}, "HSE06 against r²SCAN+rVV10": {"on_each_member's_sign": {"agree": 8, "disagree": 0}, "on_each_pair's_order": {"agree": 27, "disagree": 1}, "mean_difference": 0.168, "mean_absolute_difference_as_percent_of_the_mean_size": 2.0, "mean_absolute_difference_in_changes_between_members_as_percent_of_their_mean_size": 27.0}}}, {"quantity": "the wurtzite phase's e33, in C/m²", "methods_and_checks": ["DFT, for one domain at 0 K, from structures that the learned potential PET-MAD proposed. Each functional has its own relaxations. This quantity wasn't checked against measurements in BeO or ZnS."], "members": [{"member": "n = 0 (Be48O48)", "r²SCAN+rVV10": 0.28, "r²SCAN": 0.23, "PBEsol": 0.37, "LDA": 0.45, "HSE06": 0.25}, {"member": "n = 2 (Be46Zn2O48)", "r²SCAN+rVV10": 0.34, "r²SCAN": 0.29, "PBEsol": 0.41, "LDA": 0.49, "HSE06": 0.3}, {"member": "n = 4 (Be44Zn4O48)", "r²SCAN+rVV10": 0.41, "r²SCAN": 0.36, "PBEsol": 0.47, "LDA": 0.55, "HSE06": 0.36}, {"member": "n = 8 (Be40Zn8O48)", "r²SCAN+rVV10": 0.5, "r²SCAN": 0.44, "PBEsol": 0.52, "LDA": 0.61, "HSE06": 0.42}, {"member": "n = 12 (Be36Zn12O48)", "r²SCAN+rVV10": 0.61, "r²SCAN": 0.55, "PBEsol": 0.62, "LDA": 0.71, "HSE06": 0.52}, {"member": "n = 16 (Be32Zn16O48)", "r²SCAN+rVV10": 0.68, "r²SCAN": 0.6, "PBEsol": 0.67, "LDA": 0.76, "HSE06": 0.54}, {"member": "n = 20 (Be28Zn20O48)", "r²SCAN+rVV10": 0.86, "r²SCAN": 0.8, "PBEsol": 0.83, "LDA": 0.9, "HSE06": 0.85}, {"member": "n = 24 (Be24Zn24O48)", "r²SCAN+rVV10": 1.15, "r²SCAN": 1.08, "PBEsol": 1.08, "LDA": 1.15, "HSE06": 1.05}], "agreement": {"margin": 0.015, "all methods": {"on_each_member's_sign": {"agree": 8, "disagree": 0}, "on_each_pair's_order": {"agree": 28, "disagree": 0}}, "r²SCAN against r²SCAN+rVV10": {"on_each_member's_sign": {"agree": 8, "disagree": 0}, "on_each_pair's_order": {"agree": 28, "disagree": 0}, "mean_difference": -0.06, "mean_absolute_difference_as_percent_of_the_mean_size": 9.9, "mean_absolute_difference_in_changes_between_members_as_percent_of_their_mean_size": 3.5}, "PBEsol against r²SCAN+rVV10": {"on_each_member's_sign": {"agree": 8, "disagree": 0}, "on_each_pair's_order": {"agree": 28, "disagree": 0}, "mean_difference": 0.0175, "mean_absolute_difference_as_percent_of_the_mean_size": 7.5, "mean_absolute_difference_in_changes_between_members_as_percent_of_their_mean_size": 19.1}, "LDA against r²SCAN+rVV10": {"on_each_member's_sign": {"agree": 8, "disagree": 0}, "on_each_pair's_order": {"agree": 28, "disagree": 0}, "mean_difference": 0.0988, "mean_absolute_difference_as_percent_of_the_mean_size": 16.4, "mean_absolute_difference_in_changes_between_members_as_percent_of_their_mean_size": 20.1}, "HSE06 against r²SCAN+rVV10": {"on_each_member's_sign": {"agree": 8, "disagree": 0}, "on_each_pair's_order": {"agree": 28, "disagree": 0}, "mean_difference": -0.0675, "mean_absolute_difference_as_percent_of_the_mean_size": 11.2, "mean_absolute_difference_in_changes_between_members_as_percent_of_their_mean_size": 15.0}}}, {"quantity": "the wurtzite phase's d33 with its plane clamped, in pm/V", "methods_and_checks": ["DFT, for one domain at 0 K, from structures that the learned potential PET-MAD proposed. Each functional has its own relaxations. This quantity wasn't checked against measurements in BeO or ZnS."], "members": [{"member": "n = 0 (Be48O48)", "r²SCAN+rVV10": 0.56, "r²SCAN": 0.47, "PBEsol": 0.78, "LDA": 0.89, "HSE06": 0.51}, {"member": "n = 2 (Be46Zn2O48)", "r²SCAN+rVV10": 0.71, "r²SCAN": 0.6, "PBEsol": 0.91, "LDA": 1.01, "HSE06": 0.63}, {"member": "n = 4 (Be44Zn4O48)", "r²SCAN+rVV10": 0.91, "r²SCAN": 0.79, "PBEsol": 1.09, "LDA": 1.19, "HSE06": 0.81}, {"member": "n = 8 (Be40Zn8O48)", "r²SCAN+rVV10": 1.2, "r²SCAN": 1.06, "PBEsol": 1.33, "LDA": 1.44, "HSE06": 1.03}, {"member": "n = 12 (Be36Zn12O48)", "r²SCAN+rVV10": 1.61, "r²SCAN": 1.46, "PBEsol": 1.7, "LDA": 1.8, "HSE06": 1.39}, {"member": "n = 16 (Be32Zn16O48)", "r²SCAN+rVV10": 1.92, "r²SCAN": 1.73, "PBEsol": 1.98, "LDA": 2.08, "HSE06": 1.58}, {"member": "n = 20 (Be28Zn20O48)", "note": "Its own record lists a doubt. The wurtzite phase's softest strain has a modulus of 75 GPa in r²SCAN+rVV10, 75 GPa in r²SCAN, 72 GPa in PBEsol, 76 GPa in LDA and 18 GPa in HSE06, so the constants d that involve it are uncertain.", "r²SCAN+rVV10": 2.56, "r²SCAN": 2.41, "PBEsol": 2.57, "LDA": 2.58, "HSE06": 2.61}, {"member": "n = 24 (Be24Zn24O48)", "r²SCAN+rVV10": 3.83, "r²SCAN": 3.66, "PBEsol": 3.75, "LDA": 3.65, "HSE06": 3.62}], "agreement": {"margin": 0.05, "all methods": {"on_each_member's_sign": {"agree": 8, "disagree": 0}, "on_each_pair's_order": {"agree": 28, "disagree": 0}}, "r²SCAN against r²SCAN+rVV10": {"on_each_member's_sign": {"agree": 8, "disagree": 0}, "on_each_pair's_order": {"agree": 28, "disagree": 0}, "mean_difference": -0.14, "mean_absolute_difference_as_percent_of_the_mean_size": 8.4, "mean_absolute_difference_in_changes_between_members_as_percent_of_their_mean_size": 3.1}, "PBEsol against r²SCAN+rVV10": {"on_each_member's_sign": {"agree": 8, "disagree": 0}, "on_each_pair's_order": {"agree": 28, "disagree": 0}, "mean_difference": 0.101, "mean_absolute_difference_as_percent_of_the_mean_size": 7.3, "mean_absolute_difference_in_changes_between_members_as_percent_of_their_mean_size": 9.7}, "LDA against r²SCAN+rVV10": {"on_each_member's_sign": {"agree": 8, "disagree": 0}, "on_each_pair's_order": {"agree": 28, "disagree": 0}, "mean_difference": 0.167, "mean_absolute_difference_as_percent_of_the_mean_size": 12.8, "mean_absolute_difference_in_changes_between_members_as_percent_of_their_mean_size": 15.1}, "HSE06 against r²SCAN+rVV10": {"on_each_member's_sign": {"agree": 8, "disagree": 0}, "on_each_pair's_order": {"agree": 28, "disagree": 0}, "mean_difference": -0.14, "mean_absolute_difference_as_percent_of_the_mean_size": 9.2, "mean_absolute_difference_in_changes_between_members_as_percent_of_their_mean_size": 11.4}}}, {"quantity": "the wurtzite phase's thickness coupling kt², in %", "methods_and_checks": ["DFT, for one domain at 0 K, from structures that the learned potential PET-MAD proposed. Each functional has its own relaxations. This quantity wasn't checked against measurements in BeO or ZnS."], "members": [{"member": "n = 0 (Be48O48)", "r²SCAN+rVV10": 0.2, "r²SCAN": 0.2, "PBEsol": 0.4, "LDA": 0.6, "HSE06": 0.2}, {"member": "n = 2 (Be46Zn2O48)", "r²SCAN+rVV10": 0.4, "r²SCAN": 0.3, "PBEsol": 0.5, "LDA": 0.7, "HSE06": 0.3}, {"member": "n = 4 (Be44Zn4O48)", "r²SCAN+rVV10": 0.5, "r²SCAN": 0.4, "PBEsol": 0.7, "LDA": 0.9, "HSE06": 0.4}, {"member": "n = 8 (Be40Zn8O48)", "r²SCAN+rVV10": 0.8, "r²SCAN": 0.6, "PBEsol": 0.9, "LDA": 1.2, "HSE06": 0.6}, {"member": "n = 12 (Be36Zn12O48)", "r²SCAN+rVV10": 1.3, "r²SCAN": 1.0, "PBEsol": 1.3, "LDA": 1.7, "HSE06": 0.9}, {"member": "n = 16 (Be32Zn16O48)", "r²SCAN+rVV10": 1.6, "r²SCAN": 1.3, "PBEsol": 1.6, "LDA": 2.0, "HSE06": 1.0}, {"member": "n = 20 (Be28Zn20O48)", "r²SCAN+rVV10": 2.7, "r²SCAN": 2.3, "PBEsol": 2.5, "LDA": 2.9, "HSE06": 2.5}, {"member": "n = 24 (Be24Zn24O48)", "r²SCAN+rVV10": 5.1, "r²SCAN": 4.5, "PBEsol": 4.5, "LDA": 4.9, "HSE06": 4.4}], "agreement": {"margin": 0.15, "all methods": {"on_each_member's_sign": {"agree": 8, "disagree": 0}, "on_each_pair's_order": {"agree": 25, "disagree": 0, "too_close_to_tell": 3}}, "r²SCAN against r²SCAN+rVV10": {"on_each_member's_sign": {"agree": 8, "disagree": 0}, "on_each_pair's_order": {"agree": 26, "disagree": 0, "too_close_to_tell": 2}, "mean_difference": -0.25, "mean_absolute_difference_as_percent_of_the_mean_size": 15.9, "mean_absolute_difference_in_changes_between_members_as_percent_of_their_mean_size": 12.9}, "PBEsol against r²SCAN+rVV10": {"on_each_member's_sign": {"agree": 8, "disagree": 0}, "on_each_pair's_order": {"agree": 26, "disagree": 0, "too_close_to_tell": 2}, "mean_difference": -0.025, "mean_absolute_difference_as_percent_of_the_mean_size": 11.1, "mean_absolute_difference_in_changes_between_members_as_percent_of_their_mean_size": 16.1}, "LDA against r²SCAN+rVV10": {"on_each_member's_sign": {"agree": 8, "disagree": 0}, "on_each_pair's_order": {"agree": 26, "disagree": 0, "too_close_to_tell": 2}, "mean_difference": 0.288, "mean_absolute_difference_as_percent_of_the_mean_size": 21.4, "mean_absolute_difference_in_changes_between_members_as_percent_of_their_mean_size": 11.1}, "HSE06 against r²SCAN+rVV10": {"on_each_member's_sign": {"agree": 8, "disagree": 0}, "on_each_pair's_order": {"agree": 25, "disagree": 0, "too_close_to_tell": 3}, "mean_difference": -0.287, "mean_absolute_difference_as_percent_of_the_mean_size": 18.3, "mean_absolute_difference_in_changes_between_members_as_percent_of_their_mean_size": 16.7}}}, {"quantity": "the wurtzite phase's C33, in GPa", "methods_and_checks": ["DFT, for one domain at 0 K, from structures that the learned potential PET-MAD proposed. Each functional has its own relaxations. This quantity wasn't checked against measurements in BeO or ZnS."], "members": [{"member": "n = 0 (Be48O48)", "r²SCAN+rVV10": 506.0, "r²SCAN": 501.0, "PBEsol": 475.0, "LDA": 506.0, "HSE06": 502.0}, {"member": "n = 2 (Be46Zn2O48)", "r²SCAN+rVV10": 480.0, "r²SCAN": 475.0, "PBEsol": 453.0, "LDA": 483.0, "HSE06": 476.0}, {"member": "n = 4 (Be44Zn4O48)", "r²SCAN+rVV10": 453.0, "r²SCAN": 448.0, "PBEsol": 429.0, "LDA": 459.0, "HSE06": 449.0}, {"member": "n = 8 (Be40Zn8O48)", "r²SCAN+rVV10": 415.0, "r²SCAN": 410.0, "PBEsol": 394.0, "LDA": 423.0, "HSE06": 409.0}, {"member": "n = 12 (Be36Zn12O48)", "r²SCAN+rVV10": 381.0, "r²SCAN": 376.0, "PBEsol": 364.0, "LDA": 392.0, "HSE06": 374.0}, {"member": "n = 16 (Be32Zn16O48)", "r²SCAN+rVV10": 352.0, "r²SCAN": 346.0, "PBEsol": 337.0, "LDA": 365.0, "HSE06": 341.0}, {"member": "n = 20 (Be28Zn20O48)", "r²SCAN+rVV10": 336.0, "r²SCAN": 330.0, "PBEsol": 322.0, "LDA": 348.0, "HSE06": 324.0}, {"member": "n = 24 (Be24Zn24O48)", "r²SCAN+rVV10": 300.0, "r²SCAN": 296.0, "PBEsol": 290.0, "LDA": 315.0, "HSE06": 291.0}], "agreement": {"margin": 1.5, "all methods": {"on_each_member's_sign": {"agree": 8, "disagree": 0}, "on_each_pair's_order": {"agree": 28, "disagree": 0}}, "r²SCAN against r²SCAN+rVV10": {"on_each_member's_sign": {"agree": 8, "disagree": 0}, "on_each_pair's_order": {"agree": 28, "disagree": 0}, "mean_difference": -5.12, "mean_absolute_difference_as_percent_of_the_mean_size": 1.3, "mean_absolute_difference_in_changes_between_members_as_percent_of_their_mean_size": 0.8}, "PBEsol against r²SCAN+rVV10": {"on_each_member's_sign": {"agree": 8, "disagree": 0}, "on_each_pair's_order": {"agree": 28, "disagree": 0}, "mean_difference": -19.9, "mean_absolute_difference_as_percent_of_the_mean_size": 4.9, "mean_absolute_difference_in_changes_between_members_as_percent_of_their_mean_size": 9.7}, "LDA against r²SCAN+rVV10": {"on_each_member's_sign": {"agree": 8, "disagree": 0}, "on_each_pair's_order": {"agree": 28, "disagree": 0}, "mean_difference": 8.5, "mean_absolute_difference_as_percent_of_the_mean_size": 2.1, "mean_absolute_difference_in_changes_between_members_as_percent_of_their_mean_size": 7.0}, "HSE06 against r²SCAN+rVV10": {"on_each_member's_sign": {"agree": 8, "disagree": 0}, "on_each_pair's_order": {"agree": 28, "disagree": 0}, "mean_difference": -7.12, "mean_absolute_difference_as_percent_of_the_mean_size": 1.8, "mean_absolute_difference_in_changes_between_members_as_percent_of_their_mean_size": 4.3}}}]}